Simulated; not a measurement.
{"property": "wetting of a surface by a metal: the energies of its first pseudomorphic layers", "metal": "Zr", "substrate": "bare ZrN(100)", "series": ["Whole layers on bare ZrN(100), by the metal", "Whole layers of Zr, by the substrate"], "slab": "The slab was cut from the bulk crystal, with 8 atomic layers. The lowest 2 are held at the bulk's places. Its cell has 16 atoms. ", "method": "Plane-wave PAW DFT, with a dipole correction, a 15×15 k-mesh and 0.15 eV of Gaussian smearing, from which the energies are extrapolated to none. r²SCAN+rVV10 (cutoff 510 eV) chose the structures. PBEsol (510 eV), rev-vdW-DF2 (510 eV) and RPBE (510 eV) relaxed those again wherever they give a value, with no wider search. All are on r²SCAN+rVV10's lattice. In the DFT code each final energy had a search for lower electronic states with collinear spins, which doesn't try every magnetic order. There is no spin–orbit, zero-point or thermal term, and no vibrations were calculated. The free atom is in each method's lowest state, which needn't be the real atom's.", "search": "Each layer has one atom in the face's smallest cell. It was relaxed from several symmetric places on each of the lowest stacks so far. Each method then relaxed the best again from a shifted start with no symmetry, while the other places may be saddles. The face's smallest cell allows nothing with a longer period, such as a slightly denser or looser layer, a dislocation, a ripple, or an alloy or antiferromagnetic order within a layer, any of which could lie lower. The clean face is unreconstructed too, which favours wetting where the real one reconstructs.", "definitions": "A layer's energy is the best stack's with it less the best without it, for each atom, over the unstrained bulk metal. If the first is negative, a whole layer is lower than large islands on this bare surface, so the metal wets it in equilibrium. If it's positive, this pseudomorphic layer alone doesn't wet.", "known_errors": "This method missed our own mark against measurements. In r²SCAN+rVV10 the first layer's sign gave the observed growth in 29 of 35 pairs, and wrongly said 'wets' in 1 and 'does not wet' in 5, while guessing that metals alone are wetted gets 29. Most of the latter misses are cobalt's. Real growth needn't be in equilibrium, and no nitride or carbide was among those pairs. On twelve of their own faces, metals' layers, which should be zero, were within 0.04 eV of it (about 1% of their cohesive energies). The smallest cell can hold a layer that isn't stable. ", "doubts": ["Some of these results are doubtful; see the notes after them."], "layers'_energies_over_the_bulk_metal_eV": {"layer 1": {"r²SCAN+rVV10": -0.08, "PBEsol": 0.01, "rev-vdW-DF2": 0.01, "RPBE": 0.15}, "layer 2": {"r²SCAN+rVV10": -0.01, "PBEsol": -0.03, "rev-vdW-DF2": -0.04, "RPBE": -0.03}, "layer 3": {"r²SCAN+rVV10": 0.04, "PBEsol": 0.0, "rev-vdW-DF2": 0.0, "RPBE": 0.02}}, "agreement_on_the_sign": {"layer 1": "the methods disagree", "layer 2": "too close to tell, as a value is within 0.04 eV of zero", "layer 3": "too close to tell, as a value is within 0.04 eV of zero"}, "first_layer's_change_of_the_surface_energy_J_per_m2": {"r²SCAN+rVV10": -0.12, "PBEsol": 0.02, "rev-vdW-DF2": 0.01, "RPBE": 0.23}, "first_layer's_binding_against_free_atoms_eV": {"r²SCAN+rVV10": 6.04, "PBEsol": 6.78, "rev-vdW-DF2": 6.34, "RPBE": 5.51}, "free_atom's_unpaired_electrons": {"r²SCAN+rVV10": 4.0, "PBEsol": 4.0, "rev-vdW-DF2": 2.0, "RPBE": 2.0}, "bulk_metal_cohesive_energy_eV": {"r²SCAN+rVV10": 5.96, "PBEsol": 6.79, "rev-vdW-DF2": 6.35, "RPBE": 5.66}, "in_r²SCAN+rVV10": {"surface_cell_ang": [[2.693, -1.795], [1.795, 2.693]], "bulk_metal": "hcp, with a = 3.234 Å and c = 5.139 Å", "principal_strains_of_the_layers_percent": {"against fcc (100) at the same volume per atom": [1.0, 1.0]}, "clean_slab": {"work_function_eV": 2.23}, "with 1 layer": {"neighbours_beneath_from_the_first_layer_up": ["1 N at 2.23 Å, and straight above N at a depth of 2.23 Å"], "top_layer's_other_places_over_this_one_eV": {"2 N at 2.69 Å and 2 Zr at 2.96 Å": 1.68, "1 Zr at 3.29 Å, and straight above Zr at a depth of 3.29 Å": 2.3}, "bader_charges_from_the_first_layer_up_e": [0.28], "Hirshfeld_moments_from_the_first_layer_up_muB": [0.7], "top_layer's_d_band_centre_within_-10_to_8_eV_of_the_Fermi_level_eV": 1.47, "work_function_eV": 3.97, "atoms_ang": ["Zr 0.000 0.000 2.000", "N 2.244 0.449 2.000", "N 0.000 0.000 4.289", "Zr 2.244 0.449 4.289", "Zr 0.000 0.000 6.569", "N 2.244 0.449 6.597", "N 0.000 0.000 8.848", "Zr 2.244 0.449 8.889", "Zr 0.000 0.000 11.157", "N 2.244 0.449 11.149", "N 0.000 0.000 13.470", "Zr 2.244 0.449 13.407", "Zr 0.000 0.000 15.765", "N 2.244 0.449 15.728", "Zr 2.244 0.449 18.037", "N 0.000 0.000 17.980", "Zr 0.000 0.000 20.212"]}, "with 2 layers": {"neighbours_beneath_from_the_first_layer_up": ["1 N at 2.28 Å, and straight above N at a depth of 2.28 Å", "4 Zr at 3.10 Å, and straight above Zr at a depth of 4.44 Å"], "Hirshfeld_moments_from_the_first_layer_up_muB": [-0.04, 0.64], "top_layer's_d_band_centre_within_-10_to_8_eV_of_the_Fermi_level_eV": 1.47, "work_function_eV": 4.05, "atoms_ang": ["Zr 0.000 0.000 2.000", "N 2.244 0.449 2.000", "N 0.000 0.000 4.289", "Zr 2.244 0.449 4.289", "Zr 0.000 0.000 6.573", "N 2.244 0.449 6.596", "N 0.000 0.000 8.830", "Zr 2.244 0.449 8.899", "Zr 0.000 0.000 11.125", "N 2.244 0.449 11.188", "N 0.000 0.000 13.441", "Zr 2.244 0.449 13.441", "Zr 0.000 0.000 15.775", "N 2.244 0.449 15.705", "Zr 2.244 0.449 17.963", "N 0.000 0.000 18.040", "Zr 0.000 0.000 20.316", "Zr 2.244 0.449 22.406"]}, "with 3 layers": {"neighbours_beneath_from_the_first_layer_up": ["1 N at 2.30 Å, and straight above N at a depth of 2.30 Å", "4 Zr at 3.18 Å, and straight above Zr at a depth of 4.53 Å", "4 Zr at 3.09 Å, and straight above Zr at a depth of 4.28 Å"], "Hirshfeld_moments_from_the_first_layer_up_muB": [0.04, -0.01, 0.59], "top_layer's_d_band_centre_within_-10_to_8_eV_of_the_Fermi_level_eV": 1.43, "work_function_eV": 4.04, "atoms_ang": ["Zr 0.000 0.000 2.000", "N 2.244 0.449 2.000", "N 0.000 0.000 4.289", "Zr 2.244 0.449 4.289", "Zr 0.000 0.000 6.577", "N 2.244 0.449 6.592", "N 0.000 0.000 8.844", "Zr 2.245 0.449 8.890", "Zr 0.001 0.001 11.140", "N 2.245 0.450 11.174", "N 0.001 0.001 13.448", "Zr 2.245 0.450 13.436", "Zr 0.001 0.001 15.763", "N 2.245 0.450 15.726", "Zr 2.245 0.450 17.993", "N 0.001 0.001 18.017", "Zr 0.001 0.002 20.314", "Zr 2.246 0.452 22.524", "Zr 4.490 0.901 24.596"]}}, "notes_on_the_results": {"doubts": ["The program questioned the state or energy of the stack of 3 in RPBE (density_in_vacuum)."]}, "run_times": ["r²SCAN+rVV10 relaxation of a clean slab (16 atoms): 335 s on 16 vCPUs (Intel Xeon).", "r²SCAN+rVV10 relaxation of whole layers, with the search for lower states, in the DFT code, 8 runs (17 to 19 atoms): 233 to 2,380 s each on 16 vCPUs (AMD EPYC, Intel Xeon).", "r²SCAN+rVV10 relaxation of whole layers from a shifted start, with no symmetry, in the DFT code, 7 runs (17 to 19 atoms): 233 to 1,039 s each on 16 vCPUs (AMD EPYC, Intel Xeon).", "PBEsol relaxation of a clean slab (16 atoms): 60 s on 16 vCPUs (Intel Xeon).", "PBEsol relaxation of whole layers, with the search for lower states, in the DFT code, 3 runs (17 to 19 atoms): 117 to 490 s each on 16 vCPUs (AMD EPYC).", "PBEsol relaxation of whole layers from a shifted start, with no symmetry, in the DFT code, 3 runs (17 to 19 atoms): 185 to 301 s each on 16 vCPUs (AMD EPYC, Intel Xeon).", "rev-vdW-DF2 relaxation of a clean slab (16 atoms): 21 s on 16 vCPUs (AMD EPYC).", "rev-vdW-DF2 relaxation of whole layers, with the search for lower states, in the DFT code, 3 runs (17 to 19 atoms): 123 to 462 s each on 16 vCPUs (AMD EPYC, Intel Xeon).", "rev-vdW-DF2 relaxation of whole layers from a shifted start, with no symmetry, in the DFT code, 3 runs (17 to 19 atoms): 161 to 190 s each on 16 vCPUs (AMD EPYC).", "RPBE relaxation of a clean slab (16 atoms): 52 s on 16 vCPUs (Intel Xeon).", "RPBE relaxation of whole layers, with the search for lower states, in the DFT code, 3 runs (17 to 19 atoms): 105 to 282 s each on 16 vCPUs (AMD EPYC, Intel Xeon).", "RPBE relaxation of whole layers from a shifted start, with no symmetry, in the DFT code, 3 runs (17 to 19 atoms): 260 to 705 s each on 16 vCPUs (Intel Xeon).", "r²SCAN+rVV10 single point of a clean slab, with the search for lower states, in the DFT code (16 atoms): 161 s on 16 vCPUs (AMD EPYC).", "r²SCAN+rVV10 states of a free atom in the DFT code (1 atoms): 112 s on 8 vCPUs (AMD EPYC).", "r²SCAN+rVV10 relaxation of a bulk metal in the DFT code (2 atoms): 18 s on 8 vCPUs (AMD EPYC).", "PBEsol single point of a clean slab, with the search for lower states, in the DFT code (16 atoms): 219 s on 16 vCPUs (Intel Xeon).", "PBEsol states of a free atom in the DFT code (1 atoms): 55 s on 8 vCPUs (AMD EPYC).", "PBEsol relaxation of a bulk metal in the DFT code (2 atoms): 13 s on 8 vCPUs (AMD EPYC).", "rev-vdW-DF2 single point of a clean slab, with the search for lower states, in the DFT code (16 atoms): 340 s on 16 vCPUs (Intel Xeon).", "rev-vdW-DF2 states of a free atom in the DFT code (1 atoms): 83 s on 8 vCPUs (AMD EPYC).", "rev-vdW-DF2 relaxation of a bulk metal in the DFT code (2 atoms): 14 s on 8 vCPUs (AMD EPYC).", "RPBE single point of a clean slab, with the search for lower states, in the DFT code (16 atoms): 247 s on 16 vCPUs (Intel Xeon).", "RPBE states of a free atom in the DFT code (1 atoms): 33 s on 8 vCPUs (AMD EPYC).", "RPBE relaxation of a bulk metal in the DFT code (2 atoms): 13 s on 8 vCPUs (AMD EPYC)."]}